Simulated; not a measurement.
{"reaction": "MoOF4 + SiH3OSiOSiH3 → MoO(SiF(OSiH3)2)F3", "site": "SiH3OSiOSiH3 stands for a twofold Si, which is a silylene. The surface is silica.", "what": "Insertion. It breaks Mo–F, and makes Mo–Si and Si–F.", "about": "In area-selective deposition, unwanted growth often starts at a few sites or flaws of the surface that should stay bare. This is one first reaction at such a site, of a precursor, a fragment of one, an inhibitor, a co-reactant or a by-product. The second reactant is a small molecule that stands for one site of a surface, and its other groups only cap the bonds that would go on into the solid. It's free in the gas, so it lacks the solid's stiffness, crowding and neighbouring sites, and a cap that bends round and binds can set a value or a trend. Each molecule is taken as a monomer, though some dimerise, as many of Al's do. The entropies and rates are those of two free molecules, so they don't give a chance of sticking to a surface. The reaction was listed by rule, so the same pair may react faster in another way, and its molecules may never have been made. A complex may be held by a cap, and needn't be the lowest. Formulas show which atoms were joined at the start, and no multiple bonds.", "method": {"program": "PySCF 2.15.1, in Gaussian basis sets with density fitting. Elements beyond Kr have scalar-relativistic core potentials, and lighter ones no relativity.", "search": "The learned potential OrbMol-v2 searched each molecule's shapes, conformers and spins. It sought the path from random guesses with the bonds half made, and by drawing the free molecules together, and followed each saddle down on both sides. Isomers of one complex are taken to interconvert freely.", "structures": "The lowest few forms of each molecule and the lowest path's saddles were relaxed in ωB97X-D3(BJ), in def2-TZVP with def2-SVP on C and H. So were that path's intermediates, and the reactants' complex and the deepest one where the potential binds them by over 34 kJ/mol, in one whole spin. That functional also gave the harmonic vibrations (by finite differences), the dipoles, the Mayer bond orders and the Hirshfeld charges, whose free atoms are spherical, spin-restricted Hartree–Fock ones.", "energies": "Single points on those structures in def2-TZVPD, with no counterpoise correction. ωB97M-V is the main method, and each molecule has the spin that is lowest in it. Open shells are unrestricted, and so is a singlet saddle, pair's complex or molecule with a partly filled d shell, where ωB97X-D3(BJ) finds that lower. Those states were tested for stability only in that functional, from which the others start. The d⁰ molecules of Cr, Ru and Os were tested too, unless a doubt says otherwise, but are taken as open shells only where all four functionals prefer that by 8 kJ/mol or more, since exact exchange favours it. Other singlet molecules are restricted and untested. r²SCAN has no exact exchange, and usually puts barriers too low. Spin–orbit coupling is left out, but for the levels of free O, OH and halogen atoms, which are from separate first-order PBE0 runs in our DFT code.", "thermal_terms": "Ideal gases at 1 bar, of rigid rotors with unscaled harmonic vibrations, each in one conformer. The entropy of modes under about 100 cm⁻¹ is damped by Grimme's formula. All the methods share these terms.", "rates": "Transition-state theory from the free reactants over each saddle, with Eckart's tunnelling. That is in series with their meeting, as hard spheres 5 Å across, and with the products' parting, by detailed balance with such a meeting (or for a single product, with its falling apart at kT/h). They're forward rates, in the limit of high pressure, with any complex in a steady state. An error of 10 kJ/mol changes one eightfold at 300 °C. The shared entropies' error can be tenfold too, and isn't in the spread."}, "known_errors": ["Against measurements on small molecules, ωB97M-V missed three of our five marks. Its reaction enthalpies are off by 7 kJ/mol on average (8%) in 27 cases with no transition metal, which passed, and by 20 (24%) in 14 with one, which missed. Its 16 rates of abstraction are off threefold on average, which passed. Its 12 other rates are off twentyfold, and their changes between like cases by 106%, which missed. The worst are its only two of transition metals: Ti(NMe2)4 with NH3 is ten million times too slow, for no known reason, and Fe(CO)4 with H2, which changes spin, 20,000 times too fast. Its 20 activation energies are off by 7 kJ/mol (42%), which missed. In that order CCSD(T), which lacks that Ti case, is off by 6%, 16%, elevenfold, eightfold and 21%. Four more cases have no calculated rate. Nearly all the rates are of silanes and germanes, and none is of Mo, W, Ru, Rh or Ir, nor of an exchange between centres, a silylation, an addition to an oxo or a transfer of O.", "In 47 random cases with a rate, most of them small, a separate search from other random starts gave one over ten times higher in 1 (2%), by 300,000 times, and over ten times lower in 2.", "DFT refines only the potential's lowest saddle for a stage, unless that fails. ", "No site's model was checked against a measurement on a surface. So a small difference between two sites may be chance."], "molecules": {"MoOF4": {"spin": "singlet", "reacting_bonds": ["Mo–F 1.84 Å, order 0.90"], "charges_e": ["Mo +1.13"], "dipole_D": 0.24, "symmetry_number": 4}, "SiH3OSiOSiH3": {"spin": "singlet", "dipole_D": 1.32, "symmetry_number": 2}, "MoO(SiF(OSiH3)2)F3": {"spin": "singlet", "reacting_bonds": ["Mo–Si 2.54 Å, order 0.83", "Si–F 1.60 Å, order 1.16"], "charges_e": ["Mo +0.92", "Si +0.46"], "dipole_D": 1.24, "symmetry_number": 1}}, "the_parted_bond_in_the_product": "Mo–F 3.24 Å, order 0.02", "reaction_enthalpy_at_298_K_kJ_mol": {"ωB97M-V": -202.4, "PW6B95-D3(BJ)": -206.8, "PBE0-D3(BJ)": -209.1, "r²SCAN-D4": -199.7, "range": "9.4 kJ/mol, 5% of their mean size", "signs": "agree"}, "of_which_zero_point_kJ_mol": 6.9, "reaction_entropy_at_298_K_J_mol_K": -164.4, "ωB97M-V_reaction_free_energy_at_1_bar_kJ_mol": {"100 °C": -140.3, "200 °C": -122.9, "300 °C": -105.6, "400 °C": -88.3}, "paths": [{"whole_spin": "singlet", "tries": 220, "path": "The lowest found. A lower one may exist.", "stages": [{"no_barrier": "On the potential the free reactants can fall together into the product with no barrier. ωB97X-D3(BJ) single points at 20 places on that approach, from +2 to -244 kJ/mol over those molecules in their lowest spins, show none over 4 kJ/mol, though one between two of them wouldn't show, and that functional and basis tend to bind more than ωB97M-V does."}], "lowest_complexes_found": [{"what": "the reactants' complex", "enthalpy_over_the_free_reactants_at_298_K_kJ_mol": {"ωB97M-V": -52.9, "PW6B95-D3(BJ)": -51.2, "PBE0-D3(BJ)": -44.3, "r²SCAN-D4": -47.0, "range": "8.6 kJ/mol, 18% of their mean size", "signs": "agree"}, "entropy_at_298_K_J_mol_K": -168.8, "parting": ["Mo–F 1.89 Å, order 0.76"], "forming": ["Mo–Si 3.36 Å, order 0.03", "Si–F 2.48 Å, order 0.10"], "other_bonds_between_the_two": ["Mo–O 2.32 Å, order 0.25"], "charge_on_the_first_reactants_atoms_e": 0.0}]}], "rates": {"no_saddle": "The methods enter only by the reaction's free energy, so their agreement says nothing of the rate's error.", "°C": [100, 200, 300, 400], "log10_rate_constant_cm3_per_molecule_and_s": {"hard spheres": [-9.6, -9.5, -9.5, -9.5]}, "ωB97M-V_log10_chance_per_collision": [0.0, 0.0, 0.0, 0.0], "ωB97M-V_limited_at_300_°C_by": "the reactants' meeting, so this is only a ceiling, and the need to line up can make the real rate far lower"}, "run_times": ["search over shapes, conformers and spins, with the learned potential OrbMol-v2, 3 runs (6 to 17 atoms): 22 to 52 s each on 4 vCPUs (AMD EPYC, Intel Xeon).", "ωB97X-D3(BJ) relaxations and vibrations, and single points in four functionals, in PySCF, 2 runs (6 to 11 atoms): 175 to 578 s each on 8 vCPUs (AMD EPYC).", "ωB97X-D3(BJ) relaxations and vibrations, and single points in four functionals, in PySCF (17 atoms): 4,267 s on 16 vCPUs (AMD EPYC).", "search for a reaction's path, with the learned potential OrbMol-v2 (17 atoms): 728 s on 16 vCPUs (AMD EPYC).", "ωB97X-D3(BJ) single points along a path, in PySCF (17 atoms): 540 s on 16 vCPUs (AMD EPYC).", "ωB97X-D3(BJ) relaxation of a complex, its vibrations, and single points in four functionals, in PySCF (17 atoms): 2,134 s on 16 vCPUs (AMD EPYC)."]}